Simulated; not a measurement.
{"material": "Pm-3m TbMg(110) on Fm-3m PbTe(110)", "family": "metals on semiconductors and insulators", "design": {"substrate": "PbTe", "film": "TbMg", "fit": 1}, "method": "One abrupt interface between two stoichiometric slabs in vacuum, at 0 K, with the film strained to the substrate. Indices are on the axes of each space group's standard setting. Each crystal was relaxed beforehand in r²SCAN+rVV10 in VASP. The learned potential PET-MAD ranked its faces and endings, and with D3 chose the arrangement, and but for magnetic metals and some other magnets set the film's thinning and inner displacements and each slab's far face, which DFT holds as they are. r²SCAN+rVV10 in our DFT code (PAW, 480 eV, dipole correction) relaxed up to 6 Å on each side of the interface, and the same atoms of each slab alone, for up to three pairs of endings. The values are those of the pair with the highest work of separation less the cost of its two cuts, which is the potential's less what the bare slabs gain in DFT. Band edges are those of the unstrained bulk crystals in HSE06, plus any spin–orbit shift, lined up by the atoms' potentials in each slab's middle, and followed to the interface along any field there. The spin–orbit shifts of PbTe are HSE06's own, on that build. They're how far the whole zone's edges move, against the mean potential, when the coupling is turned on.", "check_against_measurements": {"summary": "The barriers were compared with published measurements on 249 pairs, whatever face was measured and with a pair's two barriers related by its measured gap, and were 0.45 eV off for electrons and 0.53 for holes (root mean square), with the largest misses on wide gaps. Their differences between two substrates under one metal beat predicting none, though for electrons only narrowly without the gaps of over 5 eV, but those between two metals on one substrate didn't: they were 0.44 eV off against 0.38, though 70% of those measured at 0.2 eV or more had the right sign. The works were compared with those of 62 pairs, mostly from liquid drops on ceramics or glass and then raised by 28% (the median by which the solid metals' calculated surface energies exceed their liquids' measured surface tensions), and were 0.76 J/m² too high on average, most of all on nitrides, SiC and diamond, and their differences were worse than predicting none (1.04 against 0.54 J/m²). The dipole is unchecked. Where two metals' barriers were calculated to differ by 0.65 eV or more, the measured difference was typically a third of that, so a ranking of metals is the calculation's, and may not hold in real contacts. The 25 electron barriers that were calculated at 0.6 eV or less, with 1.5 eV or more for holes, were 0.5 eV too low on average. About a fifth of the library was added after this comparison: most of its magnets, ordered alloys and semimetals, every crystal of over 24 atoms, and those with Pr, Nd or a noble gas. Eleven electron barriers with those metals, seven of them Cr's, were then 0.77 eV off, or 0.43 without Cr on BN, which was 2.2 eV too low. Three more were stopped unfinished.", "properties": {"electron barrier": {"bar": "missed, with an error in a change of substrate of 0.63 eV, against a bar of 0.40 and 1.31 for predicting no change", "least_change_taken_as_resolved": "0.65 eV"}, "hole barrier": {"bar": "missed, with an error in a change of substrate of 0.80 eV, against a bar of 0.40 and 1.71 for predicting no change", "least_change_taken_as_resolved": "0.8 eV"}}, "failed": {"a barrier's change between two metals on one substrate": "an error of 0.44 eV, against a bar of 0.40 and 0.38 for predicting no change", "work of separation": "an error in a change of 1.04 J/m², against a bar of 0.45 and 0.54 for predicting no change"}}, "known_limit": "Against measurements of liquid metals on crystals with a gap, this method's works of separation did worse than predicting no change. They are those of ideal, clean faces, and can be many times the measured ones, above all on diamond, SiC and nitrides. Where our DFT code holds a lanthanide's 4f shell in the core, it uses pslibrary's PAW files with an added f projector. That projector was set by agreement with VASP, so a repeat in VASP isn't wholly independent. Our DFT code often warns that a k-mesh, which is shifted off Γ, lacks the crystal's symmetry. For 107 bulk crystals with that warning, the HSE06 gaps were within 0.1 eV of VASP's. Its effect on the slabs is untested.", "warnings": ["The 4f electrons of Tb are held in the core, as for a trivalent atom, by pslibrary's PAW files with an added f projector that was set by agreement with VASP.", "Nothing tests how far the two crystals would react in time, or whether this interface could be grown. Other faces, endings or oxygen contents can give very different values."], "caution": "Some of these results are doubtful; see the notes after them.", "substrate": {"formula": "PbTe", "space_group": "Fm-3m", "lattice_lengths_A": [6.508, 6.508, 6.508], "face": "(110)", "cells_in_the_ending": 1, "outer_planes_before_relaxing": "PbTe, PbTe at 2.3 Å", "on_the_relaxed_bare_face": "each element's outermost atom lies at a depth of 0.0 Å for Te and 0.2 Å for Pb", "hse06_gap_eV": 0.2, "r2scan_rvv10_gap_without_spin_orbit_coupling_eV": 1.03, "spin_orbit_coupling_included": true, "bare_ionisation_energy_eV": 4.73, "bare_electron_affinity_eV": 4.53}, "film": {"formula": "TbMg", "space_group": "Pm-3m", "lattice_lengths_A": [3.788, 3.788, 3.788], "face": "(110)", "cells_in_the_ending": 1, "outer_planes_before_relaxing": "TbMg, TbMg at 2.7 Å", "on_the_relaxed_bare_face": "each element's outermost atom lies at a depth of 0.0 Å for Mg and 0.3 Å for Tb", "note": "The lattice lengths are the unstrained crystal's, and the bare levels the strained film's.", "bare_work_function_eV": 3.71}, "fit": "3 cells of TbMg(110) on 2 of PbTe(110), with [1-11] along [001], in 59.9 Å² and 70 atoms; the film is strained by −0.8% and −0.8% in the plane and +0.4% along its normal", "values": {"electron_barrier_eV": null, "hole_barrier_eV": null, "work_of_separation_J_per_m2": 1.6, "shortest_distance_across_A": 2.99, "interface_dipole_eV": null}, "standard_errors": {"electron_barrier_eV": null, "hole_barrier_eV": null, "interface_dipole_eV": null}, "definitions": {"electron_barrier_eV": "The substrate's conduction edge less the Fermi level.", "hole_barrier_eV": "The Fermi level less the substrate's valence edge.", "work_of_separation_J_per_m2": "The energy to part the interface into two relaxed slabs, with the film still strained.", "shortest_distance_across_A": "The shortest distance between an atom of the substrate and one of the film.", "interface_dipole_eV": "How far joining raises the film's levels against the substrate's, from where a common vacuum level puts them.", "standard_errors": "Rough allowances for tied endings, a field in a slab, charge in r²SCAN's bands or a semimetal's gap on the k-mesh. They aren't statistical, and leave out the method's own error."}, "search": ["the learned potential PET-MAD, with D3's dispersion, relaxed 32 placings, and has a work of separation of 1.54 J/m² for this one", "PbTe ends, before relaxing and in one cell of its face, in PbTe, PbTe at 2.3 Å", "TbMg ends, before relaxing and in one cell of its face, in TbMg, TbMg at 2.7 Å", "the potential has no spin, and was given Y in place of Tb"], "other_endings": [], "bonding": "shortest distance across 2.99 Å (Mg–Te, the film's atom first); contacts within 1.17 times their covalent radii and 0.7 Å of both atoms' shortest: Mg–Te 3.3 per nm² at 2.99–3.01 Å, Tb–Te 6.7 per nm² at 2.99–3.19 Å, Mg–Pb 3.3 per nm² at 3.02–3.21 Å, Tb–Pb 3.3 per nm² at 3.27–3.32 Å", "structure": {"cell_A": [[0.0, 6.508, 0.0], [-9.203, 0.0, 0.0], [0.0, 0.0, 48.0]], "symbols": "Pb Te Pb Te Pb Te Pb Te Pb Te Pb Te Pb Te Pb Te Pb Te Pb Te Pb Te Pb Te Pb Te Pb Te Pb Te Pb Te Pb Te Pb Te Pb Te Pb Te Tb Mg Tb Mg Tb Mg Tb Mg Tb Mg Tb Mg Tb Mg Tb Mg Tb Mg Tb Mg Tb Mg Tb Mg Tb Mg Tb Mg Tb Mg", "substrate_atoms": 40, "positions_from_the_learned_potential_A": [[-2.3, 3.42, 7.2], [-2.3, 6.44, 7.02], [-4.6, 6.51, 9.13], [-4.6, 3.23, 9.25], [-2.3, 3.25, 11.66], [-2.3, 6.51, 11.66], [-4.6, 6.51, 13.96], [-4.6, 3.25, 13.96], [-2.3, 3.25, 16.26], [-2.3, 0.0, 16.26], [-4.6, 0.0, 18.56], [-4.6, 3.25, 18.56], [-2.3, 3.25, 20.86], [-2.3, 6.51, 20.86], [-4.6, 0.0, 23.16], [-4.6, 3.25, 23.16], [-2.14, 3.49, 25.53], [-2.38, 0.06, 25.33], [-4.56, 6.43, 27.62], [-4.45, 3.02, 27.86], [-6.9, 3.42, 7.2], [-6.9, 6.44, 7.02], [-0.0, 6.51, 9.13], [-0.0, 3.23, 9.25], [-6.9, 3.25, 11.66], [-6.9, 6.51, 11.66], [0.0, 6.51, 13.96], [0.0, 3.25, 13.96], [-6.9, 3.25, 16.26], [-6.9, 0.0, 16.26], [0.0, 0.0, 18.56], [0.0, 3.25, 18.56], [-6.9, 3.25, 20.86], [-6.9, 6.51, 20.86], [0.0, 0.0, 23.16], [0.0, 3.25, 23.16], [-6.9, 3.23, 25.37], [-6.85, 6.41, 25.36], [-0.31, 4.96, 27.87], [-9.2, 1.85, 27.97], [-2.19, 2.45, 40.82], [-2.19, 5.7, 40.98], [-0.65, 4.62, 38.3], [-3.72, 3.54, 38.2], [-2.18, 2.45, 35.56], [-2.18, 5.7, 35.56], [-0.64, 4.6, 32.88], [-3.67, 3.52, 32.8], [-2.2, 2.49, 29.98], [-2.21, 5.73, 30.26], [-5.25, 4.62, 40.82], [-5.25, 1.37, 40.98], [-3.72, 0.28, 38.3], [-6.78, 5.7, 38.2], [-5.25, 4.62, 35.56], [-5.25, 1.36, 35.56], [-3.72, 0.29, 32.88], [-6.77, 5.71, 32.97], [-5.27, 4.69, 30.3], [-5.33, 1.45, 30.31], [-8.32, 0.28, 40.82], [-8.32, 3.53, 40.98], [-6.79, 2.45, 38.3], [-0.65, 1.37, 38.2], [-8.32, 0.28, 35.56], [-8.32, 3.53, 35.56], [-6.79, 2.45, 32.92], [-0.69, 1.38, 32.78], [-8.28, 0.17, 30.3], [-8.21, 3.4, 30.26]], "relaxed_positions_A": [[-2.3, 3.42, 7.2], [-2.3, 6.44, 7.02], [-4.6, 6.51, 9.13], [-4.6, 3.23, 9.25], [-2.3, 3.25, 11.66], [-2.3, 6.51, 11.66], [-4.6, 6.51, 13.96], [-4.6, 3.25, 13.96], [-2.3, 3.25, 16.26], [-2.3, 0.0, 16.26], [-4.6, 0.0, 18.56], [-4.6, 3.25, 18.56], [-2.3, 3.25, 20.86], [-2.3, 6.51, 20.86], [-4.6, 0.0, 23.16], [-4.6, 3.25, 23.16], [-2.02, 3.53, 25.58], [-2.44, 0.05, 25.38], [-4.65, 6.42, 27.53], [-4.41, 3.0, 27.86], [-6.9, 3.42, 7.2], [-6.9, 6.44, 7.02], [-0.0, 6.51, 9.13], [-0.0, 3.23, 9.25], [-6.9, 3.25, 11.66], [-6.9, 6.51, 11.66], [0.0, 6.51, 13.96], [0.0, 3.25, 13.96], [-6.9, 3.25, 16.26], [-6.9, 0.0, 16.26], [0.0, 0.0, 18.56], [0.0, 3.25, 18.56], [-6.9, 3.25, 20.86], [-6.9, 6.51, 20.86], [0.0, 0.0, 23.16], [0.0, 3.25, 23.16], [-6.91, 3.22, 25.32], [-6.91, 6.51, 25.34], [0.17, 4.77, 27.75], [-9.45, 1.62, 28.11], [-2.16, 2.44, 40.81], [-2.16, 5.69, 40.97], [-0.63, 4.61, 38.29], [-3.69, 3.52, 38.2], [-2.16, 2.44, 35.56], [-2.16, 5.69, 35.56], [-0.64, 4.62, 32.89], [-3.72, 3.48, 32.89], [-2.22, 2.64, 30.15], [-2.18, 5.89, 30.02], [-5.23, 4.61, 40.81], [-5.23, 1.35, 40.97], [-3.7, 0.27, 38.29], [-6.76, 5.69, 38.2], [-5.23, 4.61, 35.56], [-5.23, 1.35, 35.56], [-3.64, 0.24, 32.79], [-6.72, 5.67, 32.99], [-5.29, 4.66, 30.26], [-5.3, 1.43, 30.28], [-8.3, 0.27, 40.81], [-8.3, 3.52, 40.97], [-6.76, 2.44, 38.29], [-0.63, 1.36, 38.2], [-8.29, 0.27, 35.56], [-8.29, 3.52, 35.56], [-6.77, 2.43, 32.89], [-0.65, 1.4, 32.82], [-8.27, 0.06, 30.37], [-8.2, 3.29, 30.25]], "largest_force_eV_per_A": 0.074}, "notes_on_the_results": {"warnings": ["Spin–orbit coupling may close or invert PbTe's gap, so its edges may be out by a few tenths of an eV.", "The joined cell has rearranged, moving an atom of Pb in PbTe by 1.7 Å, and another search could end elsewhere.", "The comparison with measurements had no search of the whole zone, and took every spin–orbit shift from r²SCAN, so it doesn't test how the edges of PbTe are found here."], "why_null": "Values of electron_barrier_eV, hole_barrier_eV and interface_dipole_eV that aren't known to be sound are left out."}, "run_times": ["structure search with the learned potential PET-MAD and D3 (70 atoms): 82 s on 16 vCPUs (AMD EPYC).", "r²SCAN+rVV10 potentials and edges of a bulk crystal in our DFT code (2 atoms): 8 s on 16 vCPUs (Intel Xeon).", "HSE06 band edges of a bulk crystal in our DFT code (2 atoms): 7 s on 16 vCPUs (AMD EPYC).", "r²SCAN+rVV10 relaxation of a slab in our DFT code, 3 runs (30 to 70 atoms): 31 to 159 s each on 16 vCPUs (Intel Xeon).", "r²SCAN+rVV10 single point of a slab in our DFT code, 3 runs (30 to 70 atoms): 79 to 315 s each on 16 vCPUs (Intel Xeon).", "HSE06 band edges of PbTe, at listed points and over the zone, in our DFT code (2 atoms): 8 s on 16 vCPUs (AMD EPYC).", "HSE06 band edges of PbTe over the zone, without and with spin–orbit coupling, each started from r²SCAN, in our DFT code (2 atoms): 23 s on 16 vCPUs (Intel Xeon)."]}